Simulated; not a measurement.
{"formula": "Mo3CoPtN", "space_group": "P2_13", "property": "magnetocrystalline anisotropy and orbital moments", "method": {"name": "r²SCAN with spin–orbit coupling, by second variation with a local stand-in for r²SCAN's exchange–correlation kernel in the spins' response", "program": "dft", "known_error": "We haven't tested its orbital moments against measurements."}, "notes": ["Orbital moments are means over a site's atoms, within atomic spheres, in second variation, and positive where parallel to the atom's spin.", "The finest k-mesh has 128 points, with 170 empty bands and a smearing of 0.1 eV.", "The remaining notes are on the crystal's structure and ground state.", "r²SCAN can give a metal moments that are too large, or that the real one lacks, and can choose the wrong order."], "values": {"anisotropy_constant_MJ_per_m3": null, "spin_magnetisation_T": 0.23, "orbital_moments_μB": {"spins along a": {"Co": 0.068, "Pt": 0.012}}}, "structure": {"cell": {"a": 6.746}, "sites": [["Mo", "12b", 0.0403, 0.1275, 0.8055], ["Co", "4a", 0.1858, 0.1858, 0.1858], ["Pt", "4a", 0.5635, 0.5635, 0.5635], ["N", "4a", 0.874, 0.874, 0.874]], "relaxed_in": "r²SCAN", "starting_structure": "a guess, made by putting other elements into another crystal's structure, and relaxing or resizing it with learned potentials"}, "ground_state": {"method": "r²SCAN", "program": "dft", "energy_above_hull_meV_per_atom": 0, "magnetic_order": "ferromagnetic"}, "notes_on_the_results": {"notes": ["Spin–orbit coupling is added to the collinear state by second variation. In r²SCAN the spin moments within atomic spheres are Co 1.71, Pt 0.06 μB.", "The crystal and its order are cubic, so to second order in the coupling no direction is favoured. The fourth-order constant that is left isn't calculated. In a metal it is usually some hundredths of a MJ/m³, but can be much more where an atom has a large orbital moment."]}, "run_times": {"this_property": ["r²SCAN single point with force-theorem magnetic anisotropy (24 atoms, 128 k-points, spin-polarised): 2.4 min on 16 vCPUs (Intel Xeon)."]}}